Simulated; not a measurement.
{"series": "Adsorption of compounds of Ru on bare wurtzite ZnO(10-10)", "what_changes": "the ligands", "about": "These values are gathered from the members' own records, and the series may have further members that aren't given here. A pair of members is compared in the methods that have both. The methods disagree on it if two put it in opposite orders, each by more than any stated margin, and it's otherwise too close to tell if one is within that margin. Signs are counted likewise. A percentage is null where the mean size is within the margin. Agreement between methods doesn't show that they're right.", "quantities": [{"quantity": "adsorption energy, in eV", "methods_and_checks": ["Plane-wave PAW DFT, with one adsorbate in a periodic slab's cell. A learned potential proposed the poses, r²SCAN+rVV10 relaxed the best, and the other functionals took its lowest structure, which they relaxed again on metals and left as it was elsewhere, so another form may be lower in them. Each value is for the lowest structure found in which the adsorbate stays whole, counted from the clean slab and the free adsorbate, and is negative for binding. A member that reacted in every start, or in effect in its lowest structure, is missing. Reactions weren't searched for and no barrier was calculated, so a member with no remark on a lower product may be only metastable too. Members can also differ in their cell, as each one's coverage shows, and unlike surfaces in their slab's thickness and in how fully they're ended."], "members": [{"member": "RuO4", "note": "0.7 per nm²; O bonded to the surface's Zn at 2.04 Å; its class is unchecked against measurements; its own record has a doubt", "r²SCAN+rVV10": -1.3, "rev-vdW-DF2": -0.99, "RPBE-D3": -1.16, "HSE06-D3": -0.82}, {"member": "RuCp2", "note": "0.7 per nm²; Ru bonded to the surface's Zn at 2.92 Å; its class is unchecked against measurements", "r²SCAN+rVV10": -1.1, "rev-vdW-DF2": -0.83, "RPBE-D3": -1.26, "HSE06-D3": -1.07, "ωB97M-V": -1.09}, {"member": "Ru(EtCp)2", "note": "0.5 per nm²; Ru bonded to the surface's Zn at 2.85 Å; its class is unchecked against measurements", "r²SCAN+rVV10": -1.47, "rev-vdW-DF2": -1.15, "RPBE-D3": -1.64, "HSE06-D3": -1.47, "ωB97M-V": -1.45}], "agreement": {"margin": 0.05, "all methods": {"on_each_member's_sign": {"agree": 3, "disagree": 0}, "on_each_pair's_order": {"agree": 2, "disagree": 1}}, "rev-vdW-DF2 against r²SCAN+rVV10": {"on_each_member's_sign": {"agree": 3, "disagree": 0}, "on_each_pair's_order": {"agree": 3, "disagree": 0}, "mean_difference": 0.3, "mean_absolute_difference_as_percent_of_the_mean_size": 23.3, "mean_absolute_difference_in_changes_between_members_as_percent_of_their_mean_size": 13.5}, "RPBE-D3 against r²SCAN+rVV10": {"on_each_member's_sign": {"agree": 3, "disagree": 0}, "on_each_pair's_order": {"agree": 2, "disagree": 1}, "mean_difference": -0.0633, "mean_absolute_difference_as_percent_of_the_mean_size": 12.1, "mean_absolute_difference_in_changes_between_members_as_percent_of_their_mean_size": 83.8}, "HSE06-D3 against r²SCAN+rVV10": {"on_each_member's_sign": {"agree": 3, "disagree": 0}, "on_each_pair's_order": {"agree": 2, "disagree": 1}, "mean_difference": 0.17, "mean_absolute_difference_as_percent_of_the_mean_size": 13.2, "mean_absolute_difference_in_changes_between_members_as_percent_of_their_mean_size": 129.7}, "ωB97M-V against r²SCAN+rVV10": {"on_each_member's_sign": {"agree": 2, "disagree": 0}, "on_each_pair's_order": {"agree": 1, "disagree": 0}, "mean_difference": 0.015, "mean_absolute_difference_as_percent_of_the_mean_size": 1.2, "mean_absolute_difference_in_changes_between_members_as_percent_of_their_mean_size": 2.7}}}]}